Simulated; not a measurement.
{"series": "Local modes of H_i–N_i(+1) across hosts", "what_changes": "the host", "about": "These values are gathered from the members' own records, and the series may have further members that aren't given here. A pair of members is compared in the methods that have both. The methods disagree on it if two put it in opposite orders, each by more than any stated margin, and it's otherwise too close to tell if one is within that margin. Signs are counted likewise. A percentage is null where the mean size is within the margin. Agreement between methods doesn't show that they're right.", "quantities": [{"quantity": "the harmonic wavenumber of the highest local vibrational mode of the defect's light atoms and their neighbours, in cm⁻¹", "methods_and_checks": ["Plane-wave PAW DFT in VASP, by finite displacements, in cells of 64 to 224 sites. Each method relaxes the defect itself, on one fixed lattice. A mode counts as local only outside the host's phonon bands, so a defect with none may still vibrate faster than one whose mode lies in a gap between them. Another method's value is for the mode that is highest in r²SCAN, though it may not be that method's own highest. It's r²SCAN's value times their ratio, which may be from a smaller cell or fewer k-points. A small v is a vacancy. For modes of H, r²SCAN passed a check against 43 measured lines, mostly stretches, in Si, Ge, III–V and II–VI compounds and oxides. Taking the anharmonic fundamental where one is given, it was 3.3% off on average and 12% at worst, and its changes between defects in one host were 15% off, with the right sign in all 61 that were over 3%. Ten of those stretches have only a harmonic value, which was 5% too high on average. With the same anharmonic shifts, HSE06 was about 4% off (mostly too high), PBEsol 6% (mostly too low) and RPBE 3%."], "members": [{"member": "4H-SiC", "note": "In r²SCAN it lies 213% above the host's phonon bands. The light atom with the largest share is H (93%), which is nearest to C at 1.09 Å.", "r²SCAN": 2993.0, "HSE06": 3006.0, "PBEsol": 2836.0, "RPBE": 2893.0}, {"member": "wurtzite AlN", "note": "In r²SCAN it lies 253% above the host's phonon bands. The light atom with the largest share is H (94%), which is nearest to N at 1.03 Å.", "r²SCAN": 3171.0, "HSE06": 3228.0, "PBEsol": 2989.0, "RPBE": 3075.0}, {"member": "wurtzite GaN", "note": "In r²SCAN it lies 328% above the host's phonon bands. The light atom with the largest share is H (94%), which is nearest to N at 1.03 Å.", "r²SCAN": 3175.0, "HSE06": 3237.0, "PBEsol": 3002.0, "RPBE": 3095.0}], "agreement": {"margin": 10.0, "all methods": {"on_each_member's_sign": {"agree": 3, "disagree": 0}, "on_each_pair's_order": {"agree": 2, "disagree": 0, "too_close_to_tell": 1}}, "HSE06 against r²SCAN": {"on_each_member's_sign": {"agree": 3, "disagree": 0}, "on_each_pair's_order": {"agree": 2, "disagree": 0, "too_close_to_tell": 1}, "mean_difference": 44.0, "mean_absolute_difference_as_percent_of_the_mean_size": 1.4, "mean_absolute_difference_in_changes_between_members_as_percent_of_their_mean_size": 26.9}, "PBEsol against r²SCAN": {"on_each_member's_sign": {"agree": 3, "disagree": 0}, "on_each_pair's_order": {"agree": 2, "disagree": 0, "too_close_to_tell": 1}, "mean_difference": -171.0, "mean_absolute_difference_as_percent_of_the_mean_size": 5.5, "mean_absolute_difference_in_changes_between_members_as_percent_of_their_mean_size": 13.7}, "RPBE against r²SCAN": {"on_each_member's_sign": {"agree": 3, "disagree": 0}, "on_each_pair's_order": {"agree": 2, "disagree": 0, "too_close_to_tell": 1}, "mean_difference": -92.0, "mean_absolute_difference_as_percent_of_the_mean_size": 3.0, "mean_absolute_difference_in_changes_between_members_as_percent_of_their_mean_size": 11.0}}}]}